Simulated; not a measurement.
{"formula": "ScNi5In7", "space_group": "Imm2", "property": "Bader charges", "method": {"name": "r²SCAN, with Bader's analysis of the density", "program": "our DFT code", "known_error": "In our tests on over 100 crystals, our DFT code's and VASP's mean charges of an element differed by 0.01 e in the median, and by about 0.3 e at most, in perchlorates, where our DFT code's match a calculation with all the electrons."}, "notes": ["Sites are numbered by element in the order of the structure's list, and are given only where an element's atoms differ by 0.05 e or more.", "A Bader charge is not an oxidation state: in a salt it's usually smaller, and in an alloy it also counts how the atoms share the space.", "Our own script averages the atoms' charges, and gives any maximum of the density on a bond between two like atoms of a non-metal or metalloid to those atoms.", "Electrons between the atoms, as in an electride, count as an atom's unless the density has a maximum there."], "caution": "The crystal's structure or ground state is in some doubt; see the notes after the results.", "values": {"mean_charges_e": {"Sc": 1.48, "Ni": -0.38, "In": 0.06}, "charges_of_unlike_sites_e": {"In1": 0.0, "In2": 0.12, "In3": 0.01, "In4": 0.02, "In5": 0.12}, "mean_basin_volumes_Å3": {"Sc": 12.8, "Ni": 14.4, "In": 19.7}}, "structure": {"cell": {"a": 5.363, "b": 9.129, "c": 9.094}, "sites": [["Sc", "2a", 0, 0, 0], ["Ni", "2b", 0, 0.5, 0.2533], ["Ni", "8e", 0.2447, 0.2548, 0.743], ["In", "2a", 0, 0, 0.3394], ["In", "2a", 0, 0, 0.6768], ["In", "2b", 0, 0.5, 0.7253], ["In", "4d", 0, 0.3121, 0.4754], ["In", "4d", 0, 0.3323, 0.0118]], "relaxed_in": "r²SCAN", "starting_structure": "a guess, made by putting other elements into a known structure and scaling its cell"}, "ground_state": {"method": "r²SCAN", "program": "our DFT code", "energy_above_hull_meV_per_atom": 113, "magnetic_order": "none", "kind_of_order_is_decided_in_this_method": false}, "notes_on_the_results": {"notes": ["The remaining notes are on the crystal's structure and ground state.", "The magnetic order is undecided, since the lowest states are too close to rank with confidence."]}, "run_times": {"this_property": ["Our DFT code, r²SCAN single point with Bader charges (13 atoms, 384 k-points): 52 s on 16 vCPUs (Intel Xeon)."]}}